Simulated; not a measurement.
{"film": "amorphous In–Ga oxide (In:Ga = 3:1)", "defect": "one H in an oxygen vacancy", "series": "Single H atoms in oxygen vacancies in amorphous In–Ga oxide (In:Ga = 3:1), from site to site", "method": "Plane-wave PAW DFT in our DFT code, at the one k-point (¼, ¼, ¼) and at the film's own fixed lattice. r²SCAN found the structures, with the middle of a smooth cutoff at 330 eV in the searches and then at 540 eV. HSE06, DD-PBE0 and HISS are single points at those structures, at 510 eV. DD-PBE0 has 1/ε∞ = 0.255 of exact exchange, by the film's calculated ε∞, and HISS is a double range-separated hybrid. An even number of electrons was relaxed without spin, and then tested for a lower magnetic state in r²SCAN, but in the hybrids only at saddles with a narrow gap. \"HSE06, relaxed\" is no single point, but has each structure converged again in HSE06. At each charge DFT relaxed starting structures about the site, and for a full shell that stayed there a learned potential proposed more. The lowest form at the site was taken, which needn't be the lowest in the cell. Where hops were searched, it then settled, step by step, into any lower minimum that it reaches with its electrons kept, either over less than 0.2 eV or, if that minimum is no hop away, by a way no higher than its lowest hop. Values are for the settled form unless they say otherwise. Only forms with the H on metal were searched, and a hydroxyl beside trapped electrons may lie lower. Further electrons count as the defect's if a metal within 4.2 Å of the H has a good share of them, so their trap may be a new bond beside it. Some starts at −1 moved metals or an O by 1 to 3 Å to make room for one, and how fast such a form arises is unknown. The learned potential followed up only the first round of those starts, and only where that gave a new or lower form. A hop moves an O or H by over 1.5 Å to another site, or changes what an H is bonded to. It keeps any trapped electrons at every minimum and saddle on its way, and in r²SCAN has a barrier back of at least 0.15 eV. Its barrier is r²SCAN's highest saddle over the start, with no zero-point energy or correction for images. Where it has several, those within 0.1 eV of that one were tested too, and some lower ones, as where its prefactor is large. Its rate adds the waiting time over any of them that lengthens the wait by a quarter or more in some method. An untested one may still be the slowest. A rate is along that one way, and counts no time in any minimum but the start. A hop's end may fall further. A single hop may be undone, so these aren't the activation energies of diffusion. Climbing-image nudged elastic bands (NEBs) ran towards the likeliest neighbouring minima. A saddle was sought at each hump, and any that converged was relaxed down both sides, until saddles, or NEBs with no hump, joined the two ends, or a few rounds had run. The lowest hops found are given, with each sort of end in turn. Rates are from harmonic transition-state theory with quantum modes and no thermal expansion, times Skodje and Truhlar's tunnelling factor for a parabolic barrier. A prefactor is one saddle's rate divided by exp(−barrier/kT), so it includes the zero-point energy, which the barrier leaves out. Every method's rate has r²SCAN's prefactor, in which any other mode within 15 cm⁻¹ of zero counts as 15. The modes are the whole cell's, at the lower cutoff. Structures and charges are r²SCAN's. In, Ga and Zn count as bonded to O within 2.65, 2.35 and 2.5 Å, and to H within 2.45, 2.2 and 2.25. A bond to O is broken or made if it passes that by 0.15 Å on both sides. Coordinates are in Å from the O, the vacant site, the H or the middle of two H.", "film's_making": "The film is modelled by 8 cubic, periodic and stoichiometric cells of 180 atoms, with no surface and no hydrogen of their own. A learned potential cooled each from a melt, at 10 K/ps from 1,900 to 700 K, at no pressure. r²SCAN relaxed the cells to zero pressure, though a cube keeps a shear stress of about 1 GPa, and aged them: it put a vacancy (neutral, and +2) or a proton at each O, or a hydride beside each metal atom, relaxed, undid that and relaxed again, and kept any form that was over 0.04 eV lower with no O–O or metal–metal bond. A wider search can still find lower ones. A sputtered or ALD film isn't made so, and its structure may differ.", "known_errors": "At 34 sites r²SCAN's search was repeated with twice the effort and another seed. Of their 50 lowest barriers, 37 stayed within 0.05 eV. The rest moved by a median of 24%, and three several-fold, mostly as the defect began in another form. At the full cutoff and with opposite finite differences, 12 hops' r²SCAN prefactors moved by 0.08 of a decade (root mean square; 20%), but the harmonic approximation itself wasn't tested. Converged again in cells eight times as large, in r²SCAN at the lower cutoff, 61 barriers moved by 0.10 eV (root mean square; 12% of their mean), and most where the defect rearranges the film widely. Nine more had saddles whose filled level lay over r²SCAN's conduction edge or within 0.3 eV of it, and at least four of those ionised. Even with their electrons kept at the defect, the nine fell by 25% on average (17% in HSE06 at those structures), and two by over 75%. At the same structures, 31 r²SCAN barriers differed in VASP by 0.05 eV (root mean square; 6%). Against the RPA at the same structures, 36 barriers of defects with H were on average 12% lower in r²SCAN, and 7 to 8% in HSE06 and DD-PBE0, while HISS's scattered by 12%. For 24 of bare vacancies, the root mean square difference was 5% in HSE06 and DD-PBE0, 10% in r²SCAN and 14% in HISS.", "lab_check": "We found no measured barrier or rate that is known to be this defect's, so these values are unchecked. Models of films' anneals and transistors' drift that were built on like calculations have missed their tests against measurements.", "cell": {"atoms": "In54 Ga18 O108", "side_Å": 13.28, "film's_density_g/cm³": 6.51}, "site": "cell 6, site 172 (In3Ga), an O that was chosen at random, apart from its cell's others", "charges": [{"charge": "+1", "start": {"vacant_O_site_in_the_perfect_film": {"its_metals_(and_how_many_O_each_has)": "Ga at 1.97 Å (6 O), In at 2.12 Å (6 O), In at 2.19 Å (6 O), In at 2.32 Å (6 O)", "Bader_charge_e": -1.3, "electron's_potential_energy_over_the_mean_at_O_eV": 0.42}, "hydrogen_is": "H on metal", "hydrogen": [{"nearest_O_Å": 2.525, "its_metals": "In at 1.92 Å (5 O), In at 2.14 Å (6 O)", "Bader_charge_e": -0.49}]}, "search": "36 relaxations at neighbouring places, 10 NEBs and 13 saddles", "ionising": "It can give electrons to the conduction band, as it becomes a hydroxyl. In r²SCAN the lowest such way found has its top 0.77 eV over the start. That is only an upper bound, and has no rate, since the band lies well over its true edge at this k-point. That way is lower than any hop that was found at this charge, so in r²SCAN it would probably ionise first.", "hops": [{"hop": "from H on metal to a hydroxyl", "saddles_on_the_way": 1, "H_moves_Å": [3.57], "film's_change": {"furthest_move": "O by 1.08 Å", "move_over_0.5_Å": "1 O", "bonds_broken": "3 In–O", "bonds_made": "1 In–O"}, "saddle": {"its_unstable_mode_moves_most": "H", "hydrogen": [{"nearest_O_Å": 1.583, "its_metals": "In at 1.86 Å (4 O), In at 1.99 Å (5 O)", "Bader_charge_e": -0.19}], "atoms_within_3.5_Å_of_the_moving_H_xyz": "H 0.00 0.00 0.00; O -0.50 -1.48 0.24; In 0.66 0.59 -1.63; In -0.99 1.20 1.24; In 1.46 -2.09 -0.05; In -2.07 -1.41 -1.13; O -0.17 0.06 2.80; O -2.80 0.41 -0.27; O -1.00 -0.27 -2.73; O 1.41 -1.44 -2.18; O 2.20 1.38 1.60; O -1.64 2.88 -0.10; O 3.21 -0.98 0.02; O -0.22 2.31 -2.54", "imaginary_wavenumber_cm⁻¹": 992}, "end": {"hydrogen_is": "a hydroxyl", "hydrogen": [{"nearest_O_Å": 0.978, "next_O_Å": 1.99, "between_those_O_Å": 2.92, "nearest_O's_metals": "In at 2.20 Å (6 O), In at 2.21 Å (5 O)", "Bader_charge_e": 0.58}], "trapped_electrons": {"of_the_highest_filled_level": "In with 4 O has 24% (and gains 0.71 e), In with 5 O has 14% (and gains 0.42 e)", "closest_of_those_metals": "In–In at 2.97 Å, against 3.28 in the perfect film"}}, "end_over_the_start_eV": {"r²SCAN": -0.57, "HSE06": -0.65, "DD-PBE0": -0.64, "HISS": -0.54, "HSE06, relaxed": -0.66}, "barrier_eV": {"r²SCAN": 1.25, "HSE06": 1.28, "DD-PBE0": 1.3, "HISS": 1.43, "HSE06, relaxed": 1.27}, "barrier's_range_across_methods": {"eV": 0.18, "percent_of_their_mean": 14}, "zero-point_change_eV": -0.03, "rates": {"100 °C": {"prefactor_THz": 54.0, "log10_of_the_rate_per_second": {"r²SCAN": -3.1, "HSE06": -3.6, "DD-PBE0": -3.8, "HISS": -5.6, "HSE06, relaxed": -3.4}, "range_in_decades": 2.4, "H's_rate_over_D's": 2.1}, "250 °C": {"prefactor_THz": 36.0, "log10_of_the_rate_per_second": {"r²SCAN": 1.5, "HSE06": 1.2, "DD-PBE0": 1.1, "HISS": -0.2, "HSE06, relaxed": 1.4}, "range_in_decades": 1.7, "H's_rate_over_D's": 1.7}, "400 °C": {"prefactor_THz": 31.0, "log10_of_the_rate_per_second": {"r²SCAN": 4.1, "HSE06": 3.9, "DD-PBE0": 3.8, "HISS": 2.8, "HSE06, relaxed": 4.0}, "range_in_decades": 1.3, "H's_rate_over_D's": 1.5}}}, {"hop": "H moves among the metals", "saddles_on_the_way": 1, "H_moves_Å": [3.29], "film's_change": {"furthest_move": "O by 0.98 Å", "move_over_0.5_Å": "2 O", "bonds_broken": "1 In–O", "bonds_made": "1 In–O"}, "saddle": {"its_unstable_mode_moves_most": "H", "hydrogen": [{"nearest_O_Å": 2.241, "its_metals": "In at 1.91 Å (5 O), In at 1.95 Å (5 O)", "Bader_charge_e": -0.36}], "atoms_within_3.5_Å_of_the_moving_H_xyz": "H 0.00 0.00 0.00; In -0.72 0.55 -1.68; In 0.42 -1.90 -0.15; O -2.23 -0.09 -0.25; O 2.14 -0.73 -0.17; O 0.90 1.56 1.57; O 0.11 -1.41 -2.31; In 2.59 1.19 0.42; In -2.26 1.31 1.25; O -1.47 0.15 2.79; O 1.05 1.29 -2.70", "imaginary_wavenumber_cm⁻¹": 105}, "end": {"hydrogen_is": "H on metal", "hydrogen": [{"nearest_O_Å": 2.32, "its_metals": "In at 1.72 Å (5 O)", "Bader_charge_e": -0.32}]}, "end_over_the_start_eV": {"r²SCAN": 1.14, "HSE06": 1.14, "DD-PBE0": 1.14, "HISS": 1.15, "HSE06, relaxed": 1.11}, "barrier_eV": {"r²SCAN": 1.52, "HSE06": 1.46, "DD-PBE0": 1.46, "HISS": 1.48, "HSE06, relaxed": 1.44}, "barrier's_range_across_methods": {"eV": 0.08, "percent_of_their_mean": 5}, "zero-point_change_eV": 0.02, "rates": {"100 °C": {"prefactor_THz": 1.5, "log10_of_the_rate_per_second": {"r²SCAN": -8.4, "HSE06": -7.6, "DD-PBE0": -7.6, "HISS": -7.8, "HSE06, relaxed": -7.3}, "range_in_decades": 1.1, "H's_rate_over_D's": 1.0}, "250 °C": {"prefactor_THz": 1.8, "log10_of_the_rate_per_second": {"r²SCAN": -2.4, "HSE06": -1.8, "DD-PBE0": -1.9, "HISS": -2.0, "HSE06, relaxed": -1.6}, "range_in_decades": 0.8, "H's_rate_over_D's": 1.0}, "400 °C": {"prefactor_THz": 1.9, "log10_of_the_rate_per_second": {"r²SCAN": 0.9, "HSE06": 1.3, "DD-PBE0": 1.3, "HISS": 1.2, "HSE06, relaxed": 1.5}, "range_in_decades": 0.6, "H's_rate_over_D's": 1.0}}}, {"hop": "H moves among the metals", "saddles_on_the_way": 1, "H_moves_Å": [3.58], "film's_change": {"furthest_move": "O by 1.03 Å", "move_over_0.5_Å": "5 O, 1 Ga and 1 In", "bonds_broken": "3 In–O and 1 Ga–O", "bonds_made": "2 In–O"}, "saddle": {"its_unstable_mode_moves_most": "H", "hydrogen": [{"nearest_O_Å": 2.224, "its_metals": "In at 2.00 Å (5 O), In at 2.19 Å (5 O)", "Bader_charge_e": -0.4}], "atoms_within_3.5_Å_of_the_moving_H_xyz": "H 0.00 0.00 0.00; In -0.96 -1.74 0.21; In -0.68 0.72 -1.95; O 1.18 -1.88 0.11; O -2.21 -0.07 -0.62; O -0.94 2.31 -0.29; In 2.48 -0.43 -1.02; Ga -2.32 1.33 0.65; O 1.21 0.23 -2.58; O 0.93 1.71 2.10; O 3.05 -0.18 0.97; In 1.90 -1.46 2.25", "imaginary_wavenumber_cm⁻¹": 446}, "end": {"hydrogen_is": "H on metal", "hydrogen": [{"nearest_O_Å": 2.455, "its_metals": "In at 1.89 Å (5 O), In at 1.97 Å (6 O)", "Bader_charge_e": -0.42}]}, "end_over_the_start_eV": {"r²SCAN": 1.3, "HSE06": 1.33, "DD-PBE0": 1.33, "HISS": 1.4, "HSE06, relaxed": 1.29}, "barrier_eV": {"r²SCAN": 2.01, "HSE06": 2.13, "DD-PBE0": 2.13, "HISS": 2.34, "HSE06, relaxed": 2.12}, "barrier's_range_across_methods": {"eV": 0.32, "percent_of_their_mean": 15}, "zero-point_change_eV": -0.07, "rates": {"100 °C": {"prefactor_THz": 450.0, "log10_of_the_rate_per_second": {"r²SCAN": -12.5, "HSE06": -14.1, "DD-PBE0": -14.1, "HISS": -16.9, "HSE06, relaxed": -14.0}, "range_in_decades": 4.3, "H's_rate_over_D's": 1.6}, "250 °C": {"prefactor_THz": 340.0, "log10_of_the_rate_per_second": {"r²SCAN": -4.9, "HSE06": -6.0, "DD-PBE0": -6.0, "HISS": -8.0, "HSE06, relaxed": -5.9}, "range_in_decades": 3.1, "H's_rate_over_D's": 1.4}, "400 °C": {"prefactor_THz": 300.0, "log10_of_the_rate_per_second": {"r²SCAN": -0.6, "HSE06": -1.4, "DD-PBE0": -1.5, "HISS": -3.0, "HSE06, relaxed": -1.4}, "range_in_decades": 2.4, "H's_rate_over_D's": 1.4}}}]}], "note_on_the_runs": "A run of rough relaxations has up to four, with the time of all and the steps of the longest.", "run_times": ["rough r²SCAN relaxations of a search, in our DFT code, 9 runs (180 atoms): 404 to 607 s each on 8 vCPUs (AMD EPYC).", "rough r²SCAN bands, with their saddles and descents, in our DFT code, 10 runs (180 atoms): 308 to 2,660 s each on 8 vCPUs (AMD EPYC).", "r²SCAN saddle search and single point, in our DFT code, 4 runs (180 atoms): 340 to 485 s each on 8 vCPUs (AMD EPYC).", "single points in HSE06, DD-PBE0, HISS, with the search for lower states, in our DFT code, 6 runs (180 atoms): 39 to 46 s each on one H200.", "HSE06 saddle search and single point, in our DFT code, 3 runs (180 atoms): 31 to 36 s each on one H200.", "r²SCAN relaxation and single point, in our DFT code, 3 runs (180 atoms): 269 to 309 s each on 8 vCPUs (AMD EPYC).", "HSE06 relaxation and single point, in our DFT code, 3 runs (180 atoms): 22 to 40 s each on one H200.", "the whole cell's rough r²SCAN force constants, by finite differences, in our DFT code, 4 runs (180 atoms): 176 to 226 s each on one H200."]}